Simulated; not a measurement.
{"material": "Fm-3m SrF₂(111) on P-3m1 SnS₂(0001)", "family": "junctions of semiconductors and insulators", "design": {"substrate": "SnS2", "film": "SrF2", "fit": 1}, "method": "One abrupt interface between two stoichiometric slabs in vacuum, at 0 K, with the film strained to the substrate. Indices are on the axes of each space group's standard setting. Each crystal was relaxed beforehand in r²SCAN+rVV10 in VASP. The learned potential PET-MAD ranked its faces and endings, and with D3 chose the arrangement, and but for magnetic metals and some other magnets set the film's thinning and inner displacements and each slab's far face, which DFT holds as they are. r²SCAN+rVV10 in our DFT code (PAW, 480 eV, dipole correction) relaxed up to 6 Å on each side of the interface, and the same atoms of each slab alone, for up to three pairs of endings. The values are those of the pair with the highest work of separation less the cost of its two cuts, which is the potential's less what the bare slabs gain in DFT. Band edges are those of the unstrained bulk crystals in HSE06, plus any spin–orbit shift from r²SCAN in VASP, lined up by the atoms' potentials in each slab's middle, and followed to the interface along any field there.", "check_against_measurements": {"summary": "The valence offsets were compared with published measurements on 103 pairs, whatever face was measured, and the conduction offsets on 40, many of them derived from measured gaps. They were 0.91 and 0.93 eV off (root mean square). Half of the valence offsets were within 0.38 eV, but 19 missed by over 1 eV, and the worst by 3.9 eV. Sorted afterwards, those with a face that is said to be made neutral by a partly filled plane, or with a warning of a field, did no better than predicting no change, and those with a gap of over 6 eV were about 1.2 eV off. The work and the dipole are unchecked. About a fifth of the library was added after this comparison: most of its magnets, ordered alloys and semimetals, every crystal of over 24 atoms, and those with Pr, Nd or a noble gas.", "properties": {"valence offset": {"bar": "missed, with a mean error in a change of 0.92 eV, against a bar of 0.35 and 1.76 for predicting no change", "least_change_taken_as_resolved": "0.95 eV"}, "conduction offset": {"bar": "missed, with a mean error in a change of 0.70 eV, against a bar of 0.35 and 1.42 for predicting no change", "least_change_taken_as_resolved": "0.95 eV"}}}, "known_limit": "Our DFT code often warns that a k-mesh, which is shifted off Γ, lacks the crystal's symmetry. For 107 bulk crystals with that warning, the HSE06 gaps were within 0.1 eV of VASP's. Its effect on the slabs is untested.", "warnings": ["Nothing tests how far the two crystals would react in time, or whether this interface could be grown. Other faces, endings or oxygen contents can give very different values."], "substrate": {"formula": "SnS2", "space_group": "P-3m1", "lattice_lengths_A": [3.664, 3.664, 5.928], "face": "(0001)", "cells_in_the_ending": 1, "outer_planes_before_relaxing": "S, Sn at 1.5 Å, S at 2.9 Å", "on_the_relaxed_bare_face": "each element's outermost atom lies at a depth of 0.0 Å for S and 1.5 Å for Sn", "hse06_gap_eV": 2.28, "r2scan_rvv10_gap_without_spin_orbit_coupling_eV": 1.69, "spin_orbit_coupling_included": true, "bare_ionisation_energy_eV": 7.31, "bare_electron_affinity_eV": 5.03}, "film": {"formula": "SrF2", "space_group": "Fm-3m", "lattice_lengths_A": [5.774, 5.774, 5.774], "face": "(111)", "cells_in_the_ending": 1, "outer_planes_before_relaxing": "F, Sr at 0.8 Å, F at 1.7 Å", "on_the_relaxed_bare_face": "each element's outermost atom lies at a depth of 0.0 Å for F and 0.7 Å for Sr", "note": "The lattice lengths are the unstrained crystal's, and the bare levels the strained film's.", "hse06_gap_eV": 9.07, "r2scan_rvv10_gap_without_spin_orbit_coupling_eV": 7.5, "spin_orbit_coupling_included": true, "bare_ionisation_energy_eV": 9.22, "bare_electron_affinity_eV": 0.15}, "fit": "3 cells of SrF₂(111) on 4 of SnS₂(0001), with [11-2] along [11-20], in 46.5 Å² and 102 atoms; the film is strained by +3.6% and +3.6% in the plane and −3.0% along its normal", "values": {"valence_offset_eV": -1.96, "conduction_offset_eV": 4.83, "work_of_separation_J_per_m2": 0.23, "shortest_distance_across_A": 2.98, "interface_dipole_eV": -0.05, "alignment": "straddling (type I), with the lower conduction edge in SnS₂ and the higher valence edge in SnS₂"}, "standard_errors": {}, "definitions": {"valence_offset_eV": "The film's valence edge less the substrate's.", "conduction_offset_eV": "The film's conduction edge less the substrate's.", "work_of_separation_J_per_m2": "The energy to part the interface into two relaxed slabs, with the film still strained.", "shortest_distance_across_A": "The shortest distance between an atom of the substrate and one of the film.", "interface_dipole_eV": "How far joining raises the film's levels against the substrate's, from where a common vacuum level puts them."}, "search": ["the learned potential PET-MAD, with D3's dispersion, relaxed 32 placings, and has a work of separation of 0.27 J/m² for this one", "SnS₂ ends, before relaxing and in one cell of its face, in S, Sn at 1.5 Å, S at 2.9 Å", "SrF₂ ends, before relaxing and in one cell of its face, in F, Sr at 0.8 Å, F at 1.7 Å"], "other_endings": [], "bonding": "shortest distance across 2.98 Å (F–S, the film's atom first); contacts within 1.17 times their covalent radii and 0.7 Å of both atoms' shortest: none", "structure": {"cell_A": [[7.328, 0.0, 0.0], [-3.664, 6.346, 0.0], [0.0, 0.0, 56.0]], "symbols": "S Sn S S Sn S S Sn S S Sn S S Sn S S Sn S S Sn S S Sn S S Sn S S Sn S S Sn S S Sn S S Sn S S Sn S S Sn S S Sn S F Sr F F Sr F F Sr F F Sr F F Sr F F Sr F F Sr F F Sr F F Sr F F Sr F F Sr F F Sr F F Sr F F Sr F F Sr F F Sr F F Sr F F Sr F", "substrate_atoms": 48, "positions_from_the_learned_potential_A": [[1.83, 1.06, 7.51], [0.0, 0.0, 8.97], [-0.0, 2.12, 10.44], [1.83, 1.06, 13.43], [0.0, 0.0, 14.9], [0.0, 2.12, 16.36], [1.83, 1.06, 19.36], [0.0, 0.0, 20.83], [0.0, 2.12, 22.29], [1.84, 1.08, 25.28], [0.01, 0.02, 26.75], [-0.01, 2.11, 28.21], [0.0, 4.23, 7.51], [-1.83, 3.18, 8.97], [-1.83, 5.29, 10.44], [0.0, 4.23, 13.43], [-1.83, 3.17, 14.9], [-1.83, 5.29, 16.36], [0.0, 4.23, 19.36], [-1.83, 3.17, 20.83], [-1.83, 5.29, 22.29], [0.03, 4.23, 25.27], [-1.82, 3.19, 26.72], [-1.77, 5.3, 28.2], [5.5, 1.06, 7.51], [3.67, 0.0, 8.97], [3.66, 2.12, 10.44], [5.5, 1.06, 13.43], [3.66, 0.0, 14.9], [3.66, 2.12, 16.36], [5.5, 1.06, 19.36], [3.66, 0.0, 20.83], [3.66, 2.12, 22.29], [5.49, 1.08, 25.28], [3.68, 0.01, 26.72], [3.65, 2.17, 28.2], [3.67, 4.23, 7.51], [1.83, 3.18, 8.97], [1.83, 5.29, 10.44], [3.66, 4.23, 13.43], [1.83, 3.17, 14.9], [1.83, 5.29, 16.36], [3.66, 4.23, 19.36], [1.83, 3.17, 20.83], [1.83, 5.29, 22.29], [3.68, 4.27, 25.28], [1.85, 3.2, 26.74], [1.84, 5.31, 28.21], [-0.47, 1.35, 48.49], [4.41, 1.35, 47.76], [1.97, 5.59, 46.99], [4.41, 1.36, 45.32], [1.97, 5.59, 44.54], [-0.47, 1.36, 43.77], [1.97, 5.59, 42.08], [-0.47, 1.36, 41.31], [4.42, 1.36, 40.54], [-0.47, 1.36, 38.84], [4.42, 1.36, 38.07], [1.97, 5.59, 37.31], [4.41, 1.36, 35.61], [1.97, 5.59, 34.82], [-0.47, 1.36, 34.07], [1.97, 5.57, 32.42], [-0.46, 1.36, 31.62], [4.44, 1.33, 31.0], [3.19, 3.47, 48.49], [0.75, 3.47, 47.76], [1.97, 1.36, 46.99], [0.75, 3.47, 45.32], [1.97, 1.36, 44.54], [3.19, 3.47, 43.77], [1.97, 1.36, 42.08], [3.19, 3.47, 41.31], [0.75, 3.47, 40.54], [3.19, 3.47, 38.84], [0.75, 3.47, 38.07], [1.97, 1.36, 37.31], [0.75, 3.47, 35.61], [1.97, 1.36, 34.82], [3.2, 3.47, 34.07], [1.98, 1.36, 32.4], [3.19, 3.47, 31.61], [0.76, 3.49, 30.95], [-0.47, 5.59, 48.49], [-2.91, 5.58, 47.76], [-1.69, 3.47, 46.99], [-2.91, 5.59, 45.32], [-1.7, 3.47, 44.54], [-0.47, 5.59, 43.77], [-1.69, 3.47, 42.08], [-0.47, 5.59, 41.31], [-2.91, 5.59, 40.54], [-0.47, 5.59, 38.84], [-2.91, 5.59, 38.07], [-1.69, 3.47, 37.31], [-2.91, 5.59, 35.61], [-1.69, 3.47, 34.82], [-0.47, 5.59, 34.07], [-1.69, 3.47, 32.39], [-0.47, 5.58, 31.61], [-2.95, 5.59, 31.0]], "relaxed_positions_A": [[1.83, 1.06, 7.51], [0.0, 0.0, 8.97], [-0.0, 2.12, 10.44], [1.83, 1.06, 13.43], [0.0, 0.0, 14.9], [0.0, 2.12, 16.36], [1.83, 1.06, 19.36], [0.0, 0.0, 20.83], [0.0, 2.12, 22.29], [1.83, 1.08, 25.31], [0.0, 0.03, 26.78], [-0.01, 2.12, 28.23], [0.0, 4.23, 7.51], [-1.83, 3.18, 8.97], [-1.83, 5.29, 10.44], [0.0, 4.23, 13.43], [-1.83, 3.17, 14.9], [-1.83, 5.29, 16.36], [0.0, 4.23, 19.36], [-1.83, 3.17, 20.83], [-1.83, 5.29, 22.29], [0.02, 4.23, 25.3], [-1.83, 3.2, 26.76], [-1.78, 5.31, 28.22], [5.5, 1.06, 7.51], [3.67, 0.0, 8.97], [3.66, 2.12, 10.44], [5.5, 1.06, 13.43], [3.66, 0.0, 14.9], [3.66, 2.12, 16.36], [5.5, 1.06, 19.36], [3.66, 0.0, 20.83], [3.66, 2.12, 22.29], [5.49, 1.08, 25.3], [3.67, 0.02, 26.76], [3.65, 2.17, 28.22], [3.67, 4.23, 7.51], [1.83, 3.18, 8.97], [1.83, 5.29, 10.44], [3.66, 4.23, 13.43], [1.83, 3.17, 14.9], [1.83, 5.29, 16.36], [3.66, 4.23, 19.36], [1.83, 3.17, 20.83], [1.83, 5.29, 22.29], [3.68, 4.27, 25.3], [1.84, 3.2, 26.77], [1.84, 5.32, 28.24], [-0.47, 1.35, 48.49], [4.41, 1.34, 47.76], [1.97, 5.58, 46.99], [4.41, 1.35, 45.32], [1.96, 5.58, 44.54], [-0.47, 1.35, 43.77], [1.97, 5.58, 42.08], [-0.47, 1.35, 41.31], [4.41, 1.35, 40.54], [-0.47, 1.35, 38.84], [4.41, 1.35, 38.07], [1.97, 5.58, 37.31], [4.41, 1.35, 35.61], [1.97, 5.58, 34.85], [-0.47, 1.35, 34.07], [1.96, 5.56, 32.42], [-0.47, 1.35, 31.64], [4.44, 1.32, 30.96], [3.19, 3.46, 48.49], [0.75, 3.46, 47.76], [1.97, 1.35, 46.99], [0.75, 3.46, 45.32], [1.96, 1.35, 44.54], [3.19, 3.47, 43.77], [1.97, 1.35, 42.08], [3.19, 3.47, 41.31], [0.75, 3.47, 40.54], [3.19, 3.46, 38.84], [0.75, 3.47, 38.07], [1.97, 1.35, 37.31], [0.75, 3.46, 35.61], [1.97, 1.35, 34.85], [3.19, 3.46, 34.07], [1.97, 1.35, 32.4], [3.18, 3.46, 31.64], [0.76, 3.48, 30.92], [-0.47, 5.58, 48.49], [-2.92, 5.58, 47.76], [-1.69, 3.46, 46.99], [-2.92, 5.58, 45.32], [-1.7, 3.47, 44.54], [-0.47, 5.58, 43.77], [-1.7, 3.46, 42.08], [-0.47, 5.58, 41.31], [-2.92, 5.58, 40.54], [-0.47, 5.58, 38.84], [-2.92, 5.58, 38.07], [-1.69, 3.47, 37.31], [-2.92, 5.58, 35.61], [-1.7, 3.46, 34.85], [-0.48, 5.58, 34.07], [-1.69, 3.47, 32.4], [-0.47, 5.57, 31.64], [-2.96, 5.59, 30.95]], "largest_force_eV_per_A": 0.057}, "run_times": ["structure search with the learned potential PET-MAD and D3 (102 atoms): 223 s on 16 vCPUs (AMD EPYC).", "r²SCAN+rVV10 potentials and edges of a bulk crystal in our DFT code, 2 runs (3 atoms): 4 to 8 s each on 16 vCPUs (AMD EPYC, Intel Xeon).", "HSE06 band edges of a bulk crystal in our DFT code, 2 runs (3 atoms): 7 to 9 s each on 16 vCPUs (Intel Xeon).", "r²SCAN+rVV10 relaxation of a slab in our DFT code, 3 runs (48 to 102 atoms): 31 to 452 s each on 16 vCPUs (AMD EPYC).", "r²SCAN+rVV10 single point of a slab in our DFT code, 3 runs (48 to 102 atoms): 20 to 115 s each on 16 vCPUs (AMD EPYC)."]}